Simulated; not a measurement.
{"material": "P4₁2₁2 TeO₂(101) on R-3 Zn₂SiO₄(21-31)", "family": "junctions of semiconductors and insulators", "design": {"substrate": "Zn2SiO4", "film": "TeO2", "fit": 1}, "method": "One abrupt interface between two stoichiometric slabs in vacuum, at 0 K, with the film strained to the substrate. Indices are on the axes of each space group's standard setting. Each crystal was relaxed beforehand in r²SCAN+rVV10 in VASP. The learned potential PET-MAD ranked its faces and endings, and with D3 chose the arrangement, and but for magnetic metals and some other magnets set the film's thinning and inner displacements and each slab's far face, which DFT holds as they are. r²SCAN+rVV10 in our DFT code (PAW, 480 eV, dipole correction) relaxed up to 6 Å on each side of the interface, and the same atoms of each slab alone, for up to three pairs of endings. The values are those of the pair with the highest work of separation less the cost of its two cuts, which is the potential's less what the bare slabs gain in DFT. Band edges are those of the unstrained bulk crystals in HSE06, plus any spin–orbit shift from r²SCAN in VASP, lined up by the atoms' potentials in each slab's middle, and followed to the interface along any field there.", "check_against_measurements": {"summary": "The valence offsets were compared with published measurements on 103 pairs, whatever face was measured, and the conduction offsets on 40, many of them derived from measured gaps. They were 0.91 and 0.93 eV off (root mean square). Half of the valence offsets were within 0.38 eV, but 19 missed by over 1 eV, and the worst by 3.9 eV. Sorted afterwards, those with a face that is said to be made neutral by a partly filled plane, or with a warning of a field, did no better than predicting no change, and those with a gap of over 6 eV were about 1.2 eV off. The work and the dipole are unchecked. About a fifth of the library was added after this comparison: most of its magnets, ordered alloys and semimetals, every crystal of over 24 atoms, and those with Pr, Nd or a noble gas.", "properties": {"valence offset": {"bar": "missed, with a mean error in a change of 0.92 eV, against a bar of 0.35 and 1.76 for predicting no change", "least_change_taken_as_resolved": "0.95 eV"}, "conduction offset": {"bar": "missed, with a mean error in a change of 0.70 eV, against a bar of 0.35 and 1.42 for predicting no change", "least_change_taken_as_resolved": "0.95 eV"}}}, "warnings": ["Only those faces of Zn₂SiO₄ that have small cells were tried, so it may have one of lower energy.", "Nothing tests how far the two crystals would react in time, or whether this interface could be grown. Other faces, endings or oxygen contents can give very different values."], "caution": "Some of these results are doubtful; see the notes after them.", "substrate": {"formula": "Zn2SiO4", "space_group": "R-3", "lattice_lengths_A": [13.916, 13.916, 9.281], "face": "(21-31)", "cells_in_the_ending": 1, "outer_planes_before_relaxing": "Zn₂, Zn₂O₄ at 0.5 Å, ZnO₃ at 0.9 Å, ZnO at 1.1 Å (the cut goes through a plane of Zn₃, and leaves it partly filled, with Zn₂)", "on_the_relaxed_bare_face": "each element's outermost atom lies at a depth of 0.0 Å for O, 0.3 Å for Zn and 1.0 Å for Si", "hse06_gap_eV": 4.85, "r2scan_rvv10_gap_without_spin_orbit_coupling_eV": 3.43, "spin_orbit_coupling_included": true, "bare_ionisation_energy_eV": 8.25, "bare_electron_affinity_eV": 3.4}, "film": {"formula": "TeO2", "space_group": "P4_12_12", "lattice_lengths_A": [4.776, 4.776, 7.6], "face": "(101)", "cells_in_the_ending": 1, "outer_planes_before_relaxing": "TeO₂, TeO at 0.9 Å, O at 1.2 Å, TeO at 1.7 Å", "on_the_relaxed_bare_face": "each element's outermost atom lies at a depth of 0.0 Å for O and 0.0 Å for Te", "note": "The lattice lengths are the unstrained crystal's, and the bare levels the strained film's.", "hse06_gap_eV": 4.13, "r2scan_rvv10_gap_without_spin_orbit_coupling_eV": 3.46, "spin_orbit_coupling_included": true, "bare_ionisation_energy_eV": 7.0, "bare_electron_affinity_eV": 2.88}, "fit": "3 cells of TeO₂(101) on 1 of Zn₂SiO₄(21-31), with [10-1] along [1-10-1], in 126.9 Å² and 390 atoms; the film is strained by +3.7% and −4.8% in the plane and −0.4% along its normal", "values": {"valence_offset_eV": 0.48, "conduction_offset_eV": -0.24, "work_of_separation_J_per_m2": 0.77, "shortest_distance_across_A": 1.97, "interface_dipole_eV": -0.77, "alignment": "straddling (type I), with the lower conduction edge in TeO₂ and the higher valence edge in TeO₂"}, "standard_errors": {}, "definitions": {"valence_offset_eV": "The film's valence edge less the substrate's.", "conduction_offset_eV": "The film's conduction edge less the substrate's.", "work_of_separation_J_per_m2": "The energy to part the interface into two relaxed slabs, with the film still strained.", "shortest_distance_across_A": "The shortest distance between an atom of the substrate and one of the film.", "interface_dipole_eV": "How far joining raises the film's levels against the substrate's, from where a common vacuum level puts them."}, "search": ["the learned potential PET-MAD, with D3's dispersion, relaxed 32 placings, and has a work of separation of 0.79 J/m² for this one", "Zn₂SiO₄ ends, before relaxing and in one cell of its face, in Zn₂, Zn₂O₄ at 0.5 Å, ZnO₃ at 0.9 Å, ZnO at 1.1 Å (the cut goes through a plane of Zn₃, and leaves it partly filled, with Zn₂)", "TeO₂ ends, before relaxing and in one cell of its face, in TeO₂, TeO at 0.9 Å, O at 1.2 Å, TeO at 1.7 Å", "TeO₂ is chiral, and the search may have laid it in either hand"], "other_endings": [], "bonding": "shortest distance across 1.97 Å (O–Zn, the film's atom first); contacts within 1.17 times their covalent radii and 0.7 Å of both atoms' shortest: O–Zn 3.9 per nm² at 1.97–2.19 Å, Te–O 1.6 per nm² at 2.15–2.36 Å", "structure": {"cell_A": [[8.61, 0.0, 0.0], [0.698, 14.738, 0.0], [0.0, 0.0, 53.76]], "symbols": "Zn Zn O O O Zn O Zn O O O Zn O Zn Si Si O O O O Si Si O O O O Si Si Zn O Zn O O O Zn O Zn O O O Zn Zn Zn Zn O O O Zn O Zn O O O Zn O Zn Si Si O O O O Si Si O O O O Si Si Zn O Zn O O O Zn O Zn O O O Zn Zn Zn Zn O O O Zn O Zn O O O Zn O Zn Si Si O O O O Si Si O O O O Si Si Zn O Zn O O O Zn O Zn O O O Zn Zn Zn Zn O O O Zn O Zn O O O Zn O Zn Si Si O O O O Si Si O O O O Si Si Zn O Zn O O O Zn O Zn O O O Zn Zn Zn Zn O O O Zn O Zn O O O Zn O Zn Si Si O O O O Si Si O O O O Si Si Zn O Zn O O O Zn O Zn O O O Zn Zn Te O O O Te O O Te O O O Te Te O O O Te O O Te O O O Te Te O O O Te O O Te O O O Te Te O O O Te O O Te O O O Te Te O O O Te O O Te O O O Te Te O O O Te O O Te O O O Te Te O O O Te O O Te O O O Te Te O O O Te O O Te O O O Te Te O O O Te O O Te O O O Te Te O O O Te O O Te O O O Te Te O O O Te O O Te O O O Te Te O O O Te O O Te O O O Te Te O O O Te O O Te O O O Te Te O O O Te O O Te O O O Te Te O O O Te O O Te O O O Te", "substrate_atoms": 210, "positions_from_the_learned_potential_A": [[7.27, 10.04, 7.59], [0.17, 2.16, 7.36], [7.82, 0.3, 7.1], [1.21, 3.75, 7.3], [7.14, 8.38, 7.02], [6.03, 0.0, 7.53], [4.54, 7.96, 7.39], [2.92, 7.16, 7.72], [1.68, 13.05, 7.43], [5.34, 13.55, 7.57], [7.08, 3.22, 7.84], [7.74, 5.02, 8.03], [1.41, 8.21, 7.85], [2.54, 11.67, 8.23], [5.99, 7.81, 8.01], [0.97, 14.28, 8.15], [6.98, 11.64, 8.35], [1.17, 0.85, 8.51], [6.33, 6.25, 8.42], [3.18, 5.38, 8.44], [1.85, 4.43, 8.63], [5.53, 12.41, 8.66], [4.32, 11.29, 8.71], [1.19, 10.54, 9.1], [5.83, 1.23, 9.05], [0.62, 5.41, 9.12], [6.52, 2.67, 9.27], [1.4, 8.9, 9.29], [4.87, 5.45, 9.46], [6.03, 8.81, 9.38], [8.43, 11.81, 9.7], [8.85, 13.69, 9.54], [2.22, 3.35, 9.79], [5.39, 3.65, 9.93], [4.41, 9.73, 9.95], [2.85, 8.62, 10.02], [0.98, 1.91, 10.12], [8.89, 8.29, 10.31], [5.68, 13.02, 10.18], [7.79, 2.65, 10.31], [5.36, 0.14, 10.56], [8.83, 6.4, 10.71], [3.81, 2.96, 10.82], [7.22, 9.05, 10.92], [4.87, 6.45, 11.17], [7.71, 10.92, 11.26], [3.84, 1.08, 11.3], [3.16, 7.33, 11.44], [1.24, 0.62, 11.52], [9.06, 14.15, 11.46], [7.31, 5.6, 11.62], [1.81, 5.99, 11.75], [4.38, 10.48, 11.83], [5.05, 12.32, 11.87], [6.72, 0.33, 11.92], [7.66, 3.73, 11.93], [2.69, 0.44, 12.23], [6.09, 6.48, 12.26], [3.45, 3.97, 12.44], [6.65, 8.0, 12.46], [3.66, 13.58, 12.51], [9.2, 12.61, 12.7], [7.94, 11.57, 12.75], [2.07, 4.77, 12.79], [0.8, 3.73, 12.84], [6.35, 2.75, 13.03], [3.35, 8.34, 13.08], [6.56, 12.37, 13.1], [3.91, 9.85, 13.28], [6.62, 1.16, 13.31], [2.35, 12.62, 13.6], [2.55, 1.25, 13.64], [4.95, 4.0, 13.67], [5.65, 5.82, 13.69], [8.21, 10.37, 13.82], [2.72, 10.75, 13.96], [0.92, 2.22, 14.08], [8.05, 0.97, 14.09], [6.87, 9.0, 14.12], [5.45, 0.52, 14.23], [2.29, 5.44, 14.26], [5.16, 9.88, 14.34], [2.77, 7.29, 14.61], [6.18, 13.38, 14.71], [1.18, 10.06, 14.92], [3.9, 1.41, 15.02], [2.21, 13.56, 15.29], [4.38, 3.26, 15.36], [1.22, 8.18, 15.39], [9.1, 14.44, 15.51], [7.23, 7.73, 15.54], [5.75, 6.48, 15.55], [4.64, 12.69, 15.67], [7.77, 13.06, 15.81], [1.02, 2.88, 15.94], [1.72, 4.71, 15.96], [4.12, 7.45, 15.99], [5.02, 10.82, 16.03], [8.66, 7.54, 16.32], [3.45, 13.59, 16.34], [0.81, 11.07, 16.53], [3.32, 0.36, 16.55], [0.32, 5.95, 16.6], [5.87, 4.97, 16.79], [4.6, 3.93, 16.84], [8.04, 11.87, 16.88], [6.77, 10.83, 16.93], [3.71, 9.85, 17.12], [8.63, 0.7, 17.17], [3.22, 4.73, 17.19], [0.58, 2.22, 17.37], [3.98, 8.26, 17.39], [7.63, 4.98, 17.69], [8.52, 8.35, 17.73], [2.31, 11.1, 17.76], [3.01, 12.93, 17.78], [4.88, 2.74, 17.91], [8.0, 3.12, 18.05], [6.89, 9.32, 18.17], [5.41, 8.07, 18.17], [3.54, 1.36, 18.21], [2.81, 7.62, 18.32], [8.26, 12.55, 18.35], [1.82, 2.24, 18.42], [8.74, 14.39, 18.7], [2.85, 5.74, 18.8], [6.46, 2.43, 19.01], [1.26, 8.51, 19.11], [7.48, 5.93, 19.38], [1.74, 10.36, 19.45], [6.5, 0.54, 19.48], [5.77, 6.8, 19.6], [3.9, 0.1, 19.63], [3.11, 13.59, 19.64], [1.31, 5.05, 19.76], [4.43, 5.43, 19.9], [6.99, 9.98, 20.03], [7.69, 11.81, 20.05], [1.49, 14.56, 20.08], [1.68, 3.19, 20.12], [6.02, 14.64, 20.41], [8.73, 5.95, 20.43], [6.08, 3.44, 20.62], [0.68, 7.46, 20.64], [6.29, 13.05, 20.69], [3.23, 12.07, 20.88], [1.97, 11.04, 20.93], [4.7, 4.23, 20.97], [3.44, 3.2, 21.02], [0.38, 2.22, 21.21], [5.99, 7.81, 21.26], [0.59, 11.83, 21.28], [6.57, 9.31, 21.46], [0.63, 0.63, 21.48], [4.97, 12.08, 21.78], [5.17, 0.73, 21.82], [7.59, 3.45, 21.85], [8.29, 5.3, 21.87], [2.28, 9.83, 22.0], [5.4, 10.22, 22.17], [3.5, 1.66, 22.19], [2.06, 0.38, 22.21], [0.95, 8.44, 22.31], [8.76, 14.73, 22.4], [4.9, 4.9, 22.45], [7.86, 9.37, 22.48], [5.52, 6.7, 22.83], [8.82, 12.86, 22.87], [3.88, 9.51, 23.14], [6.52, 0.86, 23.21], [4.87, 13.12, 23.41], [7.05, 2.69, 23.54], [3.97, 7.62, 23.64], [3.15, 13.99, 23.7], [1.4, 7.22, 23.86], [8.45, 5.98, 23.71], [7.29, 12.25, 23.89], [1.89, 12.53, 23.8], [2.96, 2.56, 23.84], [4.38, 3.94, 24.1], [6.96, 7.15, 24.06], [7.55, 10.36, 24.12], [2.88, 6.99, 24.65], [6.06, 13.11, 24.52], [3.43, 10.48, 24.78], [6.62, 14.62, 24.79], [3.16, 5.41, 25.06], [8.58, 4.45, 24.88], [7.25, 3.46, 24.98], [2.11, 11.41, 24.95], [0.78, 10.43, 24.97], [6.25, 9.45, 25.23], [2.79, 0.29, 25.36], [5.99, 4.48, 25.11], [2.99, 1.91, 25.36], [6.62, 7.85, 25.51], [1.61, 4.5, 25.89], [2.64, 7.78, 26.06], [4.86, 10.52, 26.15], [5.45, 12.44, 25.89], [7.39, 2.37, 26.17], [1.91, 2.66, 26.33], [1.02, 8.65, 25.62], [8.05, 7.89, 26.37], [5.8, 1.25, 26.23], [5.48, 7.13, 26.31], [2.39, 12.3, 26.32], [4.44, 2.43, 25.83], [4.0, 13.61, 26.59], [4.86, 5.38, 26.48], [8.85, 7.37, 46.64], [2.51, 11.62, 46.46], [7.0, 8.03, 46.74], [4.33, 8.53, 46.07], [5.92, 9.53, 45.91], [0.87, 8.88, 45.7], [8.48, 11.3, 45.06], [3.42, 12.2, 44.91], [4.91, 11.05, 44.73], [2.46, 10.36, 44.04], [6.59, 9.08, 44.18], [0.65, 9.97, 43.87], [6.29, 7.5, 42.77], [9.16, 11.69, 42.61], [4.49, 8.05, 42.62], [2.01, 8.72, 41.88], [3.63, 9.75, 41.72], [7.15, 8.68, 41.53], [5.99, 11.23, 41.08], [1.06, 12.25, 40.86], [2.57, 11.13, 40.58], [8.68, 10.43, 40.19], [4.28, 9.12, 40.07], [6.87, 10.01, 39.91], [3.9, 7.5, 38.73], [6.74, 11.71, 38.58], [2.13, 8.12, 38.63], [8.24, 8.69, 37.88], [1.19, 9.75, 37.69], [4.71, 8.68, 37.5], [3.55, 11.23, 37.05], [7.23, 12.25, 36.84], [8.75, 11.13, 36.56], [6.24, 10.43, 36.16], [1.84, 9.12, 36.04], [4.43, 10.01, 35.88], [1.46, 7.5, 34.7], [4.3, 11.71, 34.55], [8.3, 8.12, 34.61], [5.8, 8.69, 33.85], [7.36, 9.75, 33.67], [2.28, 8.68, 33.47], [1.12, 11.23, 33.03], [4.78, 12.22, 32.79], [6.35, 11.18, 32.47], [3.82, 10.41, 32.24], [8.02, 9.15, 31.99], [2.0, 10.04, 31.81], [7.6, 7.58, 30.65], [2.22, 11.46, 30.37], [5.83, 8.21, 30.54], [3.42, 8.53, 29.58], [4.83, 9.78, 29.56], [8.36, 8.85, 29.39], [7.45, 11.45, 28.92], [2.21, 11.78, 28.39], [3.86, 10.84, 28.02], [1.29, 10.17, 27.89], [5.84, 9.34, 28.01], [7.84, 9.92, 27.83], [8.62, 2.45, 46.64], [2.27, 6.71, 46.46], [6.76, 3.12, 46.74], [4.09, 3.62, 46.07], [5.69, 4.62, 45.91], [0.64, 3.97, 45.7], [8.25, 6.39, 45.06], [3.19, 7.28, 44.91], [4.67, 6.13, 44.73], [2.23, 5.45, 44.04], [6.36, 4.17, 44.18], [0.41, 5.05, 43.87], [6.05, 2.59, 42.77], [8.92, 6.77, 42.61], [4.26, 3.13, 42.62], [1.78, 3.81, 41.88], [3.4, 4.84, 41.72], [6.92, 3.77, 41.53], [5.76, 6.32, 41.08], [0.83, 7.34, 40.86], [2.34, 6.22, 40.58], [8.44, 5.52, 40.19], [4.04, 4.21, 40.07], [6.63, 5.09, 39.91], [3.67, 2.59, 38.73], [6.51, 6.8, 38.58], [1.89, 3.21, 38.63], [8.01, 3.78, 37.88], [0.96, 4.84, 37.69], [4.48, 3.77, 37.5], [3.32, 6.32, 37.05], [7.0, 7.34, 36.84], [8.51, 6.22, 36.56], [6.01, 5.52, 36.16], [1.61, 4.21, 36.04], [4.2, 5.09, 35.88], [1.23, 2.59, 34.7], [4.07, 6.8, 34.55], [8.07, 3.21, 34.61], [5.57, 3.78, 33.85], [7.13, 4.84, 33.67], [2.04, 3.77, 33.47], [0.88, 6.32, 33.03], [4.54, 7.35, 32.8], [6.08, 6.26, 32.49], [3.53, 5.62, 32.13], [7.8, 4.27, 31.99], [1.73, 5.12, 31.8], [7.45, 2.67, 30.7], [1.6, 6.62, 30.25], [5.66, 3.25, 30.55], [3.19, 3.88, 29.91], [4.72, 4.94, 29.7], [8.23, 4.0, 29.48], [7.16, 6.46, 28.94], [2.16, 7.18, 28.49], [3.63, 6.01, 28.23], [1.04, 5.47, 27.63], [5.53, 4.33, 28.08], [7.73, 5.02, 27.88], [9.09, 12.28, 46.64], [2.04, 1.79, 46.46], [7.23, 12.95, 46.74], [4.56, 13.45, 46.07], [6.15, 14.44, 45.91], [1.11, 13.8, 45.7], [8.01, 1.48, 45.06], [2.96, 2.37, 44.91], [4.44, 1.22, 44.73], [1.99, 0.53, 44.04], [6.82, 14.0, 44.18], [0.18, 0.14, 43.87], [6.52, 12.41, 42.77], [8.69, 1.86, 42.61], [4.72, 12.96, 42.62], [2.25, 13.63, 41.88], [3.86, 14.66, 41.72], [7.38, 13.6, 41.53], [5.53, 1.41, 41.08], [0.59, 2.43, 40.86], [2.11, 1.31, 40.58], [8.21, 0.6, 40.19], [4.51, 14.03, 40.07], [6.4, 0.18, 39.91], [4.13, 12.41, 38.73], [6.27, 1.89, 38.58], [2.36, 13.04, 38.63], [8.47, 13.6, 37.88], [1.42, 14.66, 37.69], [4.95, 13.6, 37.5], [3.09, 1.41, 37.05], [6.77, 2.43, 36.84], [8.28, 1.31, 36.56], [5.77, 0.6, 36.16], [2.07, 14.03, 36.04], [3.96, 0.18, 35.88], [1.7, 12.41, 34.7], [3.84, 1.89, 34.55], [8.53, 13.04, 34.61], [6.03, 13.6, 33.85], [7.6, 14.66, 33.67], [2.51, 13.6, 33.47], [0.65, 1.41, 33.03], [4.32, 2.4, 32.78], [5.89, 1.35, 32.49], [3.36, 0.63, 32.15], [8.27, 14.07, 32.0], [1.54, 0.27, 31.8], [7.84, 12.49, 30.64], [1.52, 1.9, 30.54], [6.1, 13.12, 30.44], [4.0, 13.61, 28.56], [4.55, 0.06, 29.29], [8.77, 13.78, 29.49], [7.17, 1.6, 28.94], [1.98, 2.45, 28.67], [3.64, 1.62, 28.37], [1.15, 0.69, 28.16], [6.35, 14.62, 27.74], [7.94, 0.2, 27.93]], "relaxed_positions_A": [[7.27, 10.04, 7.59], [0.17, 2.16, 7.36], [7.82, 0.3, 7.1], [1.21, 3.75, 7.3], [7.14, 8.38, 7.02], [6.03, 0.0, 7.53], [4.54, 7.96, 7.39], [2.92, 7.16, 7.72], [1.68, 13.05, 7.43], [5.34, 13.55, 7.57], [7.08, 3.22, 7.84], [7.74, 5.02, 8.03], [1.41, 8.21, 7.85], [2.54, 11.67, 8.23], [5.99, 7.81, 8.01], [0.97, 14.28, 8.15], [6.98, 11.64, 8.35], [1.17, 0.85, 8.51], [6.33, 6.25, 8.42], [3.18, 5.38, 8.44], [1.85, 4.43, 8.63], [5.53, 12.41, 8.66], [4.32, 11.29, 8.71], [1.19, 10.54, 9.1], [5.83, 1.23, 9.05], [0.62, 5.41, 9.12], [6.52, 2.67, 9.27], [1.4, 8.9, 9.29], [4.87, 5.45, 9.46], [6.03, 8.81, 9.38], [8.43, 11.81, 9.7], [8.85, 13.69, 9.54], [2.22, 3.35, 9.79], [5.39, 3.65, 9.93], [4.41, 9.73, 9.95], [2.85, 8.62, 10.02], [0.98, 1.91, 10.12], [8.89, 8.29, 10.31], [5.68, 13.02, 10.18], [7.79, 2.65, 10.31], [5.36, 0.14, 10.56], [8.83, 6.4, 10.71], [3.81, 2.96, 10.82], [7.22, 9.05, 10.92], [4.87, 6.45, 11.17], [7.71, 10.92, 11.26], [3.84, 1.08, 11.3], [3.16, 7.33, 11.44], [1.24, 0.62, 11.52], [9.06, 14.15, 11.46], [7.31, 5.6, 11.62], [1.81, 5.99, 11.75], [4.38, 10.48, 11.83], [5.05, 12.32, 11.87], [6.72, 0.33, 11.92], [7.66, 3.73, 11.93], [2.69, 0.44, 12.23], [6.09, 6.48, 12.26], [3.45, 3.97, 12.44], [6.65, 8.0, 12.46], [3.66, 13.58, 12.51], [9.2, 12.61, 12.7], [7.94, 11.57, 12.75], [2.07, 4.77, 12.79], [0.8, 3.73, 12.84], [6.35, 2.75, 13.03], [3.35, 8.34, 13.08], [6.56, 12.37, 13.1], [3.91, 9.85, 13.28], [6.62, 1.16, 13.31], [2.35, 12.62, 13.6], [2.55, 1.25, 13.64], [4.95, 4.0, 13.67], [5.65, 5.82, 13.69], [8.21, 10.37, 13.82], [2.72, 10.75, 13.96], [0.92, 2.22, 14.08], [8.05, 0.97, 14.09], [6.87, 9.0, 14.12], [5.45, 0.52, 14.23], [2.29, 5.44, 14.26], [5.16, 9.88, 14.34], [2.77, 7.29, 14.61], [6.18, 13.38, 14.71], [1.18, 10.06, 14.92], [3.9, 1.41, 15.02], [2.21, 13.56, 15.29], [4.38, 3.26, 15.36], [1.22, 8.18, 15.39], [9.1, 14.44, 15.51], [7.23, 7.73, 15.54], [5.75, 6.48, 15.55], [4.64, 12.69, 15.67], [7.77, 13.06, 15.81], [1.02, 2.88, 15.94], [1.72, 4.71, 15.96], [4.12, 7.45, 15.99], [5.02, 10.82, 16.03], [8.66, 7.54, 16.32], [3.45, 13.59, 16.34], [0.81, 11.07, 16.53], [3.32, 0.36, 16.55], [0.32, 5.95, 16.6], [5.87, 4.97, 16.79], [4.6, 3.93, 16.84], [8.04, 11.87, 16.88], [6.77, 10.83, 16.93], [3.71, 9.85, 17.12], [8.63, 0.7, 17.17], [3.22, 4.73, 17.19], [0.58, 2.22, 17.37], [3.98, 8.26, 17.39], [7.63, 4.98, 17.69], [8.52, 8.35, 17.73], [2.31, 11.1, 17.76], [3.01, 12.93, 17.78], [4.88, 2.74, 17.91], [8.0, 3.12, 18.05], [6.89, 9.32, 18.17], [5.41, 8.07, 18.17], [3.54, 1.36, 18.21], [2.81, 7.62, 18.32], [8.26, 12.55, 18.35], [1.82, 2.24, 18.42], [8.74, 14.39, 18.7], [2.85, 5.74, 18.8], [6.46, 2.43, 19.01], [1.26, 8.51, 19.11], [7.48, 5.93, 19.38], [1.74, 10.36, 19.45], [6.5, 0.54, 19.48], [5.77, 6.8, 19.6], [3.9, 0.1, 19.63], [3.11, 13.59, 19.64], [1.31, 5.05, 19.76], [4.43, 5.43, 19.9], [6.99, 9.98, 20.03], [7.69, 11.81, 20.05], [1.49, 14.56, 20.08], [1.68, 3.19, 20.12], [6.02, 14.64, 20.41], [8.73, 5.95, 20.43], [6.08, 3.44, 20.62], [0.68, 7.46, 20.64], [6.29, 13.05, 20.69], [3.23, 12.07, 20.88], [1.97, 11.04, 20.93], [4.7, 4.23, 20.97], [3.44, 3.2, 21.02], [0.38, 2.22, 21.21], [5.99, 7.81, 21.26], [0.59, 11.83, 21.28], [6.57, 9.31, 21.46], [0.63, 0.63, 21.48], [4.98, 12.09, 21.78], [5.17, 0.72, 21.82], [7.59, 3.46, 21.85], [8.29, 5.3, 21.87], [2.29, 9.84, 22.01], [5.41, 10.23, 22.18], [3.51, 1.66, 22.18], [2.06, 0.38, 22.22], [0.96, 8.44, 22.31], [8.76, 14.73, 22.4], [4.9, 4.9, 22.45], [7.86, 9.36, 22.48], [5.53, 6.7, 22.83], [8.83, 12.86, 22.87], [3.89, 9.51, 23.14], [6.52, 0.85, 23.22], [4.87, 13.11, 23.42], [7.02, 2.7, 23.53], [3.98, 7.61, 23.64], [3.16, 13.99, 23.71], [1.41, 7.22, 23.86], [8.46, 5.98, 23.71], [7.3, 12.25, 23.91], [1.9, 12.53, 23.8], [2.98, 2.56, 23.84], [4.39, 3.93, 24.09], [6.97, 7.14, 24.08], [7.55, 10.36, 24.11], [2.88, 7.0, 24.66], [6.06, 13.11, 24.53], [3.43, 10.47, 24.78], [6.62, 14.62, 24.8], [3.16, 5.41, 25.06], [8.59, 4.44, 24.87], [7.25, 3.46, 24.97], [2.11, 11.41, 24.95], [0.79, 10.44, 24.98], [6.25, 9.45, 25.22], [2.81, 0.28, 25.36], [5.99, 4.49, 25.1], [3.0, 1.91, 25.36], [6.63, 7.85, 25.52], [1.61, 4.5, 25.91], [2.65, 7.78, 26.06], [4.86, 10.52, 26.15], [5.46, 12.44, 25.9], [7.4, 2.38, 26.17], [1.91, 2.66, 26.33], [1.03, 8.66, 25.63], [8.05, 7.9, 26.38], [5.8, 1.26, 26.26], [5.49, 7.14, 26.33], [2.39, 12.3, 26.32], [4.44, 2.43, 25.85], [4.01, 13.61, 26.61], [4.86, 5.39, 26.47], [8.83, 7.36, 46.64], [2.48, 11.61, 46.46], [6.97, 8.02, 46.74], [4.3, 8.52, 46.07], [5.89, 9.52, 45.91], [0.85, 8.87, 45.69], [8.45, 11.29, 45.06], [3.4, 12.18, 44.91], [4.88, 11.03, 44.73], [2.43, 10.35, 44.03], [6.56, 9.07, 44.18], [0.62, 9.95, 43.87], [6.26, 7.49, 42.77], [9.13, 11.68, 42.6], [4.46, 8.04, 42.61], [1.99, 8.71, 41.88], [3.6, 9.74, 41.72], [7.12, 8.67, 41.53], [5.96, 11.22, 41.08], [1.03, 12.24, 40.86], [2.55, 11.12, 40.58], [8.65, 10.42, 40.19], [4.25, 9.11, 40.07], [6.84, 9.99, 39.91], [3.88, 7.49, 38.72], [6.71, 11.7, 38.57], [2.1, 8.11, 38.63], [8.21, 8.68, 37.88], [1.16, 9.74, 37.69], [4.69, 8.67, 37.5], [3.53, 11.22, 37.05], [7.21, 12.24, 36.83], [8.72, 11.12, 36.55], [6.21, 10.42, 36.16], [1.81, 9.11, 36.04], [4.4, 9.99, 35.88], [1.44, 7.49, 34.69], [4.28, 11.7, 34.55], [8.27, 8.11, 34.6], [5.77, 8.68, 33.85], [7.34, 9.74, 33.66], [2.25, 8.67, 33.47], [1.09, 11.22, 33.02], [4.76, 12.21, 32.8], [6.31, 11.16, 32.47], [3.78, 10.42, 32.2], [7.98, 9.14, 31.99], [1.97, 10.02, 31.82], [7.58, 7.59, 30.62], [2.11, 11.44, 30.36], [5.81, 8.2, 30.52], [3.4, 8.56, 29.58], [4.82, 9.78, 29.56], [8.32, 8.89, 29.39], [7.59, 11.52, 28.84], [2.17, 11.76, 28.39], [3.83, 10.85, 28.05], [1.28, 10.15, 27.86], [5.84, 9.4, 28.01], [7.85, 9.94, 27.81], [8.59, 2.44, 46.64], [2.25, 6.69, 46.46], [6.74, 3.11, 46.74], [4.07, 3.61, 46.07], [5.66, 4.6, 45.91], [0.61, 3.96, 45.69], [8.22, 6.38, 45.06], [3.16, 7.27, 44.91], [4.65, 6.12, 44.73], [2.2, 5.43, 44.03], [6.33, 4.16, 44.18], [0.39, 5.04, 43.87], [6.03, 2.57, 42.77], [8.9, 6.76, 42.6], [4.23, 3.12, 42.61], [1.75, 3.8, 41.88], [3.37, 4.83, 41.72], [6.89, 3.76, 41.53], [5.73, 6.31, 41.08], [0.8, 7.33, 40.86], [2.32, 6.21, 40.58], [8.42, 5.51, 40.19], [4.02, 4.2, 40.07], [6.61, 5.08, 39.91], [3.64, 2.58, 38.72], [6.48, 6.79, 38.57], [1.87, 3.2, 38.63], [7.98, 3.77, 37.88], [0.93, 4.83, 37.69], [4.45, 3.76, 37.5], [3.3, 6.31, 37.05], [6.97, 7.33, 36.83], [8.49, 6.21, 36.55], [5.98, 5.51, 36.16], [1.58, 4.2, 36.04], [4.17, 5.08, 35.88], [1.21, 2.58, 34.69], [4.04, 6.79, 34.55], [8.04, 3.2, 34.6], [5.54, 3.77, 33.85], [7.1, 4.83, 33.66], [2.02, 3.76, 33.47], [0.86, 6.31, 33.02], [4.53, 7.34, 32.81], [6.06, 6.25, 32.49], [3.5, 5.61, 32.12], [7.76, 4.25, 32.0], [1.71, 5.11, 31.81], [7.43, 2.67, 30.67], [1.58, 6.64, 30.27], [5.64, 3.22, 30.51], [3.17, 3.88, 29.88], [4.71, 4.91, 29.69], [8.21, 4.02, 29.48], [7.18, 6.48, 28.92], [2.15, 7.18, 28.52], [3.62, 6.03, 28.26], [1.03, 5.48, 27.64], [5.52, 4.34, 28.07], [7.73, 5.03, 27.88], [9.06, 12.27, 46.64], [2.01, 1.78, 46.46], [7.2, 12.93, 46.74], [4.53, 13.43, 46.07], [6.12, 14.43, 45.91], [1.08, 13.78, 45.69], [7.99, 1.46, 45.06], [2.93, 2.36, 44.91], [4.41, 1.21, 44.73], [1.97, 0.52, 44.03], [6.8, 13.98, 44.18], [0.15, 0.13, 43.87], [6.49, 12.4, 42.77], [8.66, 1.85, 42.6], [4.7, 12.95, 42.61], [2.22, 13.62, 41.88], [3.83, 14.65, 41.72], [7.36, 13.58, 41.53], [5.5, 1.39, 41.08], [0.57, 2.41, 40.86], [2.08, 1.29, 40.58], [8.18, 0.59, 40.19], [4.48, 14.02, 40.07], [6.37, 0.17, 39.91], [4.11, 12.4, 38.72], [6.25, 1.87, 38.57], [2.33, 13.02, 38.63], [8.44, 13.59, 37.88], [1.4, 14.65, 37.69], [4.92, 13.58, 37.5], [3.06, 1.39, 37.05], [6.74, 2.41, 36.83], [8.26, 1.29, 36.55], [5.75, 0.59, 36.16], [2.04, 14.02, 36.04], [3.94, 0.17, 35.88], [1.67, 12.4, 34.69], [3.81, 1.87, 34.55], [8.51, 13.02, 34.6], [6.01, 13.59, 33.85], [7.57, 14.65, 33.66], [2.48, 13.58, 33.47], [0.63, 1.39, 33.02], [4.31, 2.38, 32.79], [5.86, 1.34, 32.49], [3.33, 0.63, 32.13], [8.23, 14.05, 32.0], [1.51, 0.25, 31.8], [7.84, 12.49, 30.63], [1.47, 1.88, 30.53], [6.1, 13.09, 30.4], [4.01, 13.6, 28.59], [4.54, 0.06, 29.3], [8.78, 13.81, 29.54], [7.22, 1.61, 28.91], [1.95, 2.42, 28.68], [3.61, 1.59, 28.4], [1.15, 0.66, 28.14], [6.34, 14.64, 27.76], [7.94, 0.17, 27.94]], "largest_force_eV_per_A": 0.06}, "notes_on_the_results": {"warnings": ["Zn₂SiO₄'s bare levels, and so the dipole, are those of its partly filled plane, and may be far from a real surface's. So may the line-up, where the crystals hardly bond.", "The joined cell has rearranged, moving an atom of Zn in Zn₂SiO₄ by 1.3 Å and an atom of O in TeO₂ by 1.3 Å, and another search could end elsewhere.", "The crystals have begun to react or mix, and the values include that. These atoms have lost at least half of their shortest bonds to their own crystal, and are bonded to the other: 1 O of TeO₂ (from Te to Zn).", "Alone, the slab of Zn₂SiO₄ has rearranged, moving an atom of Zn by 1.2 Å, much as in the joined cell. Its bare levels are that slab's, and the work is measured against it.", "In the joined cell, through much of the slab of TeO₂, some distances between neighbours have changed by about 0.3 Å beyond any strain, so it may no longer have the structure that is named."]}, "run_times": ["structure search with the learned potential PET-MAD and D3 (390 atoms): 1,937 s on 16 vCPUs (AMD EPYC).", "r²SCAN+rVV10 potentials and edges of a bulk crystal in our DFT code, 2 runs (12 to 42 atoms): 5 to 16 s each on 16 vCPUs (AMD EPYC, Intel Xeon).", "HSE06 band edges of a bulk crystal in our DFT code (42 atoms): 19 s on 60 vCPUs (AMD EPYC).", "HSE06 band edges of a bulk crystal in our DFT code (12 atoms): 10 s on 16 vCPUs (AMD EPYC).", "r²SCAN+rVV10 relaxation of a slab in our DFT code, 3 runs (180 to 390 atoms): 152 to 2,272 s each on 16 vCPUs (AMD EPYC, Intel Xeon).", "r²SCAN+rVV10 single point of a slab in our DFT code (390 atoms): 478 s on 60 vCPUs (Intel Xeon).", "r²SCAN+rVV10 single point of a slab in our DFT code, 2 runs (180 to 210 atoms): 172 to 197 s each on 16 vCPUs (Intel Xeon)."]}